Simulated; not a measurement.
{"material": "R-3m PtCoO₂(0001) on Pnma SrCaGe(001)", "family": "metals on semiconductors and insulators", "design": {"substrate": "SrCaGe", "film": "PtCoO2", "fit": 1}, "method": "One abrupt interface between two stoichiometric slabs in vacuum, at 0 K, with the film strained to the substrate. Indices are on the axes of each space group's standard setting. Each crystal was relaxed beforehand in r²SCAN+rVV10 in VASP. The learned potential PET-MAD ranked its faces and endings, and with D3 chose the arrangement, and but for magnetic metals and some other magnets set the film's thinning and inner displacements and each slab's far face, which DFT holds as they are. r²SCAN+rVV10 in our DFT code (PAW, 480 eV, dipole correction) relaxed up to 6 Å on each side of the interface, and the same atoms of each slab alone, for up to three pairs of endings. The values are those of the pair with the highest work of separation less the cost of its two cuts, which is the potential's less what the bare slabs gain in DFT. Band edges are those of the unstrained bulk crystals in HSE06, plus any spin–orbit shift from r²SCAN in VASP, lined up by the atoms' potentials in each slab's middle, and followed to the interface along any field there.", "check_against_measurements": {"summary": "The barriers were compared with published measurements on 249 pairs, whatever face was measured and with a pair's two barriers related by its measured gap, and were 0.45 eV off for electrons and 0.53 for holes (root mean square), with the largest misses on wide gaps. Their differences between two substrates under one metal beat predicting none, though for electrons only narrowly without the gaps of over 5 eV, but those between two metals on one substrate didn't: they were 0.44 eV off against 0.38, though 70% of those measured at 0.2 eV or more had the right sign. The works were compared with those of 62 pairs, mostly from liquid drops on ceramics or glass and then raised by 28% (the median by which the solid metals' calculated surface energies exceed their liquids' measured surface tensions), and were 0.76 J/m² too high on average, most of all on nitrides, SiC and diamond, and their differences were worse than predicting none (1.04 against 0.54 J/m²). The dipole is unchecked. Where two metals' barriers were calculated to differ by 0.65 eV or more, the measured difference was typically a third of that, so a ranking of metals is the calculation's, and may not hold in real contacts. The 25 electron barriers that were calculated at 0.6 eV or less, with 1.5 eV or more for holes, were 0.5 eV too low on average. About a fifth of the library was added after this comparison: most of its magnets, ordered alloys and semimetals, every crystal of over 24 atoms, and those with Pr, Nd or a noble gas. Eleven electron barriers with those metals, seven of them Cr's, were then 0.77 eV off, or 0.43 without Cr on BN, which was 2.2 eV too low. Three more were stopped unfinished.", "properties": {"electron barrier": {"bar": "missed, with an error in a change of substrate of 0.63 eV, against a bar of 0.40 and 1.31 for predicting no change", "least_change_taken_as_resolved": "0.65 eV"}, "hole barrier": {"bar": "missed, with an error in a change of substrate of 0.80 eV, against a bar of 0.40 and 1.71 for predicting no change", "least_change_taken_as_resolved": "0.8 eV"}}, "failed": {"a barrier's change between two metals on one substrate": "an error of 0.44 eV, against a bar of 0.40 and 0.38 for predicting no change", "work of separation": "an error in a change of 1.04 J/m², against a bar of 0.45 and 0.54 for predicting no change"}}, "known_limit": "Against measurements of liquid metals on crystals with a gap, this method's works of separation did worse than predicting no change. They are those of ideal, clean faces, and can be many times the measured ones, above all on diamond, SiC and nitrides.", "warnings": ["Nothing tests how far the two crystals would react in time, or whether this interface could be grown. Other faces, endings or oxygen contents can give very different values."], "caution": "Some of these results are doubtful; see the notes after them.", "substrate": {"formula": "SrCaGe", "space_group": "Pnma", "lattice_lengths_A": [8.089, 4.923, 9.116], "face": "(001)", "cells_in_the_ending": 1, "outer_planes_before_relaxing": "Sr, CaGe at 0.8 Å, CaGe at 2.5 Å", "on_the_relaxed_bare_face": "each element's outermost atom lies at a depth of 0.0 Å for Sr, 0.8 Å for Ca and 0.8 Å for Ge", "hse06_gap_eV": 0.86, "r2scan_rvv10_gap_without_spin_orbit_coupling_eV": 0.73, "spin_orbit_coupling_included": true, "bare_ionisation_energy_eV": 2.67, "bare_electron_affinity_eV": 1.82}, "film": {"formula": "PtCoO2", "space_group": "R-3m", "lattice_lengths_A": [2.815, 2.815, 17.819], "face": "(0001)", "cells_in_the_ending": 1, "outer_planes_before_relaxing": "Pt, O at 2.0 Å, Co at 3.0 Å", "on_the_relaxed_bare_face": "each element's outermost atom lies at a depth of 0.0 Å for Pt, 2.1 Å for O and 3.1 Å for Co", "note": "The lattice lengths are the unstrained crystal's, and the bare levels the strained film's.", "bare_work_function_eV": 5.43}, "fit": "6 cells of PtCoO₂(0001) on 1 of SrCaGe(001), with [10-10] along [010], in 39.8 Å² and 78 atoms; the film is strained by +0.9% and −4.2% in the plane and +0.8% along its normal", "values": {"electron_barrier_eV": 0.77, "hole_barrier_eV": 0.09, "work_of_separation_J_per_m2": 3.89, "shortest_distance_across_A": 2.42, "interface_dipole_eV": 2.85}, "standard_errors": {"electron_barrier_eV": 0.2, "hole_barrier_eV": 0.2, "interface_dipole_eV": 0.2}, "definitions": {"electron_barrier_eV": "The substrate's conduction edge less the Fermi level.", "hole_barrier_eV": "The Fermi level less the substrate's valence edge.", "work_of_separation_J_per_m2": "The energy to part the interface into two relaxed slabs, with the film still strained.", "shortest_distance_across_A": "The shortest distance between an atom of the substrate and one of the film.", "interface_dipole_eV": "How far joining raises the film's levels against the substrate's, from where a common vacuum level puts them.", "standard_errors": "Rough allowances for tied endings, a field in a slab, charge in r²SCAN's bands or a semimetal's gap on the k-mesh. They aren't statistical, and leave out the method's own error."}, "search": ["the learned potential PET-MAD, with D3's dispersion, relaxed 32 placings of 2 pairs of endings, and has a work of separation of 3.52 J/m² for this one", "SrCaGe ends, before relaxing and in one cell of its face, in Sr, CaGe at 0.8 Å, CaGe at 2.5 Å", "PtCoO₂ ends, before relaxing and in one cell of its face, in Pt, O at 2.0 Å, Co at 3.0 Å"], "other_endings": ["in the same DFT with PtCoO₂ ending in O, Co at 1.0 Å, O at 1.9 Å, which ranks 0.51 J/m² behind: electron barrier 0.76 eV, hole barrier 0.10 eV, dipole +5.36 eV and work of separation 3.44 J/m², with a bare work function of 7.93 eV for PtCoO₂ and O–Ge nearest across (its joined cell's furthest atom, of Ca, moved 1.05 Å; less sure, for charge in r²SCAN's own bands)"], "bonding": "shortest distance across 2.42 Å (Pt–Ge, the film's atom first); contacts within 1.17 times their covalent radii and 0.7 Å of both atoms' shortest: Pt–Ge 7.5 per nm² at 2.42–2.52 Å, Pt–Ca 12.6 per nm² at 2.72–3.19 Å, Pt–Sr 7.5 per nm² at 2.77–3.15 Å", "structure": {"cell_A": [[4.923, 0.0, 0.0], [0.0, 8.089, 0.0], [0.0, 0.0, 48.0]], "symbols": "Sr Ge Ca Ca Ge Sr Sr Ge Ca Ca Ge Sr Sr Ge Ca Ca Ge Sr Sr Ge Ca Ca Ge Sr Sr Ge Ca Ca Ge Sr O Co O Pt O Co O Pt O Co O Pt O Co O Pt O Co O Pt O Co O Pt O Co O Pt O Co O Pt O Co O Pt O Co O Pt O Co O Pt O Co O Pt", "substrate_atoms": 30, "positions_from_the_learned_potential_A": [[3.69, 3.72, 7.37], [1.23, 1.97, 8.21], [1.23, 7.1, 8.19], [3.69, 1.13, 9.67], [3.69, 6.14, 9.81], [1.23, 3.94, 10.61], [1.23, 7.97, 11.88], [3.69, 2.16, 12.56], [3.69, 5.24, 12.85], [1.23, 2.85, 14.21], [1.23, 5.93, 14.5], [3.69, 0.17, 15.16], [3.69, 4.22, 16.46], [1.23, 1.89, 17.12], [1.23, 6.89, 17.41], [3.69, 1.19, 18.76], [3.69, 6.2, 19.06], [1.23, 3.87, 19.72], [1.23, 7.91, 21.01], [3.69, 2.16, 21.68], [3.69, 5.24, 21.97], [1.23, 2.85, 23.32], [1.23, 5.93, 23.61], [3.7, 0.17, 24.48], [3.69, 4.37, 25.4], [1.22, 1.87, 26.08], [1.26, 7.59, 27.9], [3.67, 1.64, 28.14], [3.7, 6.02, 28.66], [1.19, 4.04, 28.27], [1.29, 7.63, 40.63], [2.13, 6.28, 39.73], [2.98, 4.93, 38.71], [2.97, 4.93, 36.74], [2.97, 4.94, 34.75], [1.34, 7.63, 33.74], [2.17, 6.28, 32.75], [2.19, 6.2, 30.55], [1.29, 2.23, 40.63], [2.13, 0.88, 39.73], [2.98, 7.62, 38.71], [2.97, 7.62, 36.74], [2.96, 7.61, 34.74], [1.36, 2.22, 33.78], [2.2, 0.89, 32.81], [2.16, 0.81, 30.35], [3.75, 0.88, 40.63], [4.59, 7.62, 39.73], [0.51, 6.28, 38.71], [0.51, 6.28, 36.74], [0.49, 6.28, 34.74], [3.81, 0.88, 33.75], [4.66, 7.64, 32.76], [4.63, 7.63, 30.34], [1.29, 4.93, 40.63], [2.13, 3.58, 39.73], [2.98, 2.23, 38.71], [2.97, 2.23, 36.74], [2.97, 2.23, 34.76], [1.35, 4.94, 33.77], [2.2, 3.58, 32.84], [2.38, 3.39, 30.71], [3.75, 3.58, 40.63], [4.59, 2.23, 39.73], [0.51, 0.88, 38.71], [0.51, 0.88, 36.74], [0.51, 0.88, 34.75], [3.82, 3.58, 33.78], [4.66, 2.23, 32.83], [4.82, 2.23, 30.56], [3.75, 6.28, 40.63], [4.59, 4.93, 39.73], [0.51, 3.58, 38.71], [0.51, 3.58, 36.74], [0.51, 3.59, 34.76], [3.81, 6.28, 33.73], [4.68, 4.91, 32.79], [4.62, 4.93, 30.65]], "relaxed_positions_A": [[3.69, 3.72, 7.37], [1.23, 1.97, 8.21], [1.23, 7.1, 8.19], [3.69, 1.13, 9.67], [3.69, 6.14, 9.81], [1.23, 3.94, 10.61], [1.23, 7.97, 11.88], [3.69, 2.16, 12.56], [3.69, 5.24, 12.85], [1.23, 2.85, 14.21], [1.23, 5.93, 14.5], [3.69, 0.17, 15.16], [3.69, 4.22, 16.46], [1.23, 1.89, 17.12], [1.23, 6.89, 17.41], [3.69, 1.19, 18.76], [3.69, 6.2, 19.06], [1.23, 3.87, 19.72], [1.23, 7.91, 21.01], [3.69, 2.16, 21.68], [3.69, 5.24, 21.97], [1.23, 2.85, 23.32], [1.23, 5.93, 23.61], [3.69, 0.17, 24.5], [3.69, 4.4, 25.39], [1.2, 1.85, 26.11], [1.24, 7.65, 28.08], [3.62, 1.65, 28.21], [3.71, 6.08, 28.76], [1.17, 4.07, 28.28], [1.31, 7.59, 40.7], [2.15, 6.24, 39.8], [3.0, 4.89, 38.78], [2.99, 4.89, 36.81], [2.99, 4.91, 34.81], [1.36, 7.6, 33.8], [2.18, 6.24, 32.82], [2.22, 6.17, 30.66], [1.31, 2.2, 40.7], [2.15, 0.85, 39.8], [3.0, 7.59, 38.78], [2.99, 7.59, 36.81], [2.98, 7.58, 34.8], [1.37, 2.19, 33.83], [2.21, 0.85, 32.86], [2.21, 0.75, 30.48], [3.77, 0.85, 40.7], [4.61, 7.59, 39.8], [0.54, 6.24, 38.78], [0.53, 6.24, 36.81], [0.51, 6.24, 34.8], [3.82, 0.85, 33.81], [4.68, 7.62, 32.8], [4.64, 7.6, 30.55], [1.31, 4.89, 40.7], [2.15, 3.54, 39.8], [3.0, 2.2, 38.78], [2.99, 2.2, 36.81], [2.99, 2.19, 34.82], [1.37, 4.89, 33.82], [2.22, 3.54, 32.88], [2.46, 3.37, 30.63], [3.77, 3.54, 40.7], [4.61, 2.2, 39.8], [0.54, 0.85, 38.78], [0.53, 0.85, 36.81], [0.52, 0.84, 34.81], [3.84, 3.54, 33.83], [4.68, 2.2, 32.88], [4.89, 2.23, 30.55], [3.77, 6.24, 40.7], [4.61, 4.89, 39.8], [0.54, 3.54, 38.78], [0.53, 3.54, 36.81], [0.53, 3.55, 34.82], [3.83, 6.25, 33.79], [4.7, 4.86, 32.84], [4.66, 4.93, 30.7]], "largest_force_eV_per_A": 0.029}, "notes_on_the_results": {"warnings": ["The Fermi level has reached r²SCAN's own valence band, whose carriers hold it back, so the barriers are less sure. The edges are read just behind the relaxed atoms.", "The joined cell has rearranged, moving an atom of Ca in SrCaGe by 1.7 Å, and another search could end elsewhere."]}, "run_times": ["structure search with the learned potential PET-MAD and D3 (78 atoms): 191 s on 16 vCPUs (AMD EPYC).", "r²SCAN+rVV10 potentials and edges of a bulk crystal in our DFT code (12 atoms): 16 s on 16 vCPUs (AMD EPYC).", "HSE06 band edges of a bulk crystal in our DFT code (12 atoms): 9 s on 16 vCPUs (AMD EPYC).", "r²SCAN+rVV10 relaxation of a slab in our DFT code, 5 runs (30 to 78 atoms): 24 to 269 s each on 16 vCPUs (Intel Xeon).", "r²SCAN+rVV10 single point of a slab in our DFT code, 5 runs (30 to 78 atoms): 52 to 438 s each on 16 vCPUs (Intel Xeon)."]}